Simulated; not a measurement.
{"series": "Pairs of Hf on a site of Si with a defect on a site of Si in β-Si3N4, at the charge 0", "what_changes": "the partner", "about": "These values are gathered from the members' own records, and the series may have further members that aren't given here. A pair of members is compared in the methods that have both. The methods disagree on it if two put it in opposite orders, each by more than any stated margin, and it's otherwise too close to tell if one is within that margin. Signs are counted likewise. A percentage is null where the mean size is within the margin. Agreement between methods doesn't show that they're right.", "quantities": [{"quantity": "the relaxation volume, in Å³", "methods_and_checks": ["Plane-wave PAW DFT, from supercells' stresses, with each method on its own lattice. Against measurements, and as a share of their mean size, HSE06 missed the volumes of 12 dopants in Si, Ge, GaAs and diamond by 20% on average, the pressure shifts of 16 levels in Si, Ge, GaAs and InP by 19%, and the traceless dipoles of 6 defects in Si and diamond by 26%, with every clear sign right. Most of those levels' shifts are largely the band's own. No other host was checked, and so no oxide or nitride."], "members": [{"member": "B on a site of Si", "HSE06": 4.2, "DD-r²SCAN": 4.4, "r²SCAN": 4.4}, {"member": "C on a site of Si", "HSE06": 4.9, "DD-r²SCAN": 5.0, "r²SCAN": 5.0}, {"member": "Ge on a site of Si", "note": "In the search this pair lay above its separated parts at every Fermi level, so it isn't bound, and would last only while they can't move.", "HSE06": 16.2, "DD-r²SCAN": 15.9, "r²SCAN": 16.2}, {"member": "Hf on a site of Si", "HSE06": 23.5, "DD-r²SCAN": 23.4, "r²SCAN": 23.5}, {"member": "Mg on a site of Si", "HSE06": 18.2, "DD-r²SCAN": 18.0, "r²SCAN": 18.4}], "agreement": {"margin": 0.7, "all methods": {"on_each_member's_sign": {"agree": 5, "disagree": 0}, "on_each_pair's_order": {"agree": 9, "disagree": 0, "too_close_to_tell": 1}}, "DD-r²SCAN against HSE06": {"on_each_member's_sign": {"agree": 5, "disagree": 0}, "on_each_pair's_order": {"agree": 9, "disagree": 0, "too_close_to_tell": 1}, "mean_difference": -0.06, "mean_absolute_difference_as_percent_of_the_mean_size": 1.3, "mean_absolute_difference_in_changes_between_members_as_percent_of_their_mean_size": 2.5}, "r²SCAN against HSE06": {"on_each_member's_sign": {"agree": 5, "disagree": 0}, "on_each_pair's_order": {"agree": 9, "disagree": 0, "too_close_to_tell": 1}, "mean_difference": 0.1, "mean_absolute_difference_as_percent_of_the_mean_size": 0.7, "mean_absolute_difference_in_changes_between_members_as_percent_of_their_mean_size": 1.2}}}]}